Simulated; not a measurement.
{"material": "P6₃mc ZnO(10-10) on P2₁/c HfO₂(10-1)", "family": "junctions of semiconductors and insulators", "design": {"substrate": "HfO2", "film": "ZnO", "fit": 1}, "method": "One abrupt interface between two stoichiometric slabs in vacuum, at 0 K, with the film strained to the substrate. Each crystal was relaxed beforehand in r²SCAN+rVV10 in VASP. The learned potential PET-MAD ranked its faces and endings, and with D3 chose the arrangement, and but for a ferromagnet set the film's thinning and inner displacements and each slab's far face, which DFT holds as they are. r²SCAN+rVV10 in our DFT code (PAW, 480 eV, dipole correction) relaxed up to 6 Å on each side of the interface, and the same atoms of each slab alone, for up to three pairs of endings. The values are those of the pair with the highest work of separation less what its two cuts cost in the potential. Band edges are those of the unstrained bulk crystals in HSE06, plus any spin–orbit shift from r²SCAN in VASP, lined up by the atoms' potentials in each slab's middle, and followed to the interface along any field there.", "check_against_measurements": {"summary": "The valence offsets were compared with published measurements on 103 pairs, whatever face was measured, and the conduction offsets on 40, many of them derived from measured gaps. They were 0.91 and 0.93 eV off (root mean square). Half of the valence offsets were within 0.38 eV, but 19 missed by over 1 eV, and the worst by 3.9 eV. Sorted afterwards, those with a face that is said to be made neutral by a partly filled plane, or with a warning of a field, did no better than predicting no change, and those with a gap of over 6 eV were about 1.2 eV off. The work and the dipole are unchecked. About a fifth of the library was added after this comparison: most of its magnets, ordered alloys and semimetals, every crystal of over 24 atoms, and those with Pr, Nd or a noble gas.", "properties": {"valence offset": {"bar": "missed, with a mean error in a change of 0.92 eV, against a bar of 0.35 and 1.76 for predicting no change", "least_change_taken_as_resolved": "0.95 eV"}, "conduction offset": {"bar": "missed, with a mean error in a change of 0.70 eV, against a bar of 0.35 and 1.42 for predicting no change", "least_change_taken_as_resolved": "0.95 eV"}}}, "warnings": ["Nothing tests whether the two crystals would react, or whether this interface could be grown. Other faces, endings or oxygen contents can give very different values."], "caution": "Some of these results are doubtful; see the notes after them.", "substrate": {"formula": "HfO2", "space_group": "P2_1/c", "lattice_lengths_A": [5.093, 5.17, 5.267], "face": "(10-1)", "cells_in_the_ending": 1, "outer_planes_before_relaxing": "O, HfO at 0.7 Å, HfO at 1.1 Å, O₂ at 1.9 Å", "hse06_gap_eV": 5.67, "spin_orbit_coupling_included": true, "bare_ionisation_energy_eV": 7.58, "bare_electron_affinity_eV": 1.92}, "film": {"formula": "ZnO", "space_group": "P6_3mc", "lattice_lengths_A": [3.232, 3.232, 5.202], "face": "(10-10)", "cells_in_the_ending": 1, "outer_planes_before_relaxing": "ZnO, ZnO at 0.9 Å, ZnO at 2.8 Å", "hse06_gap_eV": 2.52, "spin_orbit_coupling_included": true, "bare_ionisation_energy_eV": 6.94, "bare_electron_affinity_eV": 4.42}, "fit": "2 cells of ZnO(10-10) on 1 of HfO₂(10-1), with [0001] along [010], in 34.6 Å² and 124 atoms; the film is strained by +3.7% and −0.6% in the plane and −2.0% along its normal", "values": {"valence_offset_eV": 0.25, "conduction_offset_eV": -2.89, "work_of_separation_J_per_m2": 1.83, "shortest_distance_across_A": 1.99, "interface_dipole_eV": -0.39, "alignment": "straddling (type I), with the lower conduction edge in ZnO and the higher valence edge in ZnO"}, "standard_errors": {}, "definitions": {"valence_offset_eV": "The film's valence edge less the substrate's.", "conduction_offset_eV": "The film's conduction edge less the substrate's.", "work_of_separation_J_per_m2": "The energy to part the interface into two relaxed slabs, with the film still strained.", "shortest_distance_across_A": "The shortest distance between an atom of the substrate and one of the film.", "interface_dipole_eV": "How far joining raises the film's levels against the substrate's, from where a common vacuum level puts them."}, "search": ["the learned potential PET-MAD, with D3's dispersion, relaxed 32 placings, and has a work of separation of 1.86 J/m² for this one", "HfO₂ ends, before relaxing and in one cell of its face, in O, HfO at 0.7 Å, HfO at 1.1 Å, O₂ at 1.9 Å", "ZnO ends, before relaxing and in one cell of its face, in ZnO, ZnO at 0.9 Å, ZnO at 2.8 Å"], "other_endings": [], "bonding": "shortest distance across 1.99 Å (Zn–O, the film's atom first); contacts within 1.17 times their covalent radii and 0.7 Å of both atoms' shortest: Zn–O 2.9 per nm² at 1.99 Å, O–Hf 5.8 per nm² at 2.10–2.18 Å", "structure": {"cell_A": [[5.17, 0.0, 0.0], [0.0, 6.701, 0.0], [0.0, 0.0, 56.0]], "symbols": "O Hf O O Hf O O Hf O O Hf O O Hf O O Hf O O Hf O O Hf O O Hf O O Hf O O Hf O O Hf O O Hf O O Hf O O Hf O O Hf O O Hf O O Hf O O Hf O O Hf O Zn O Zn O Zn O Zn O Zn O Zn O Zn O Zn O Zn O Zn O Zn O Zn O Zn O Zn O Zn O Zn O Zn O Zn O Zn O Zn O Zn O Zn O Zn O Zn O Zn O Zn O Zn O Zn O Zn O Zn O Zn O Zn O", "substrate_atoms": 60, "positions_from_the_learned_potential_A": [[4.76, 5.87, 7.57], [5.0, 0.94, 8.51], [3.95, 2.89, 8.48], [1.23, 2.55, 8.7], [0.09, 4.4, 8.89], [0.97, 6.37, 9.53], [3.5, 0.72, 9.74], [2.74, 2.69, 10.18], [3.85, 4.68, 10.38], [1.33, 4.21, 10.72], [2.38, 6.15, 10.93], [1.71, 1.39, 11.46], [4.29, 2.51, 11.66], [4.95, 4.4, 12.3], [3.93, 6.39, 12.45], [1.25, 5.92, 12.72], [0.21, 1.22, 12.83], [0.85, 3.14, 13.49], [3.43, 4.24, 13.65], [2.8, 6.17, 14.29], [3.84, 1.45, 14.43], [1.33, 0.97, 14.69], [2.37, 2.94, 14.83], [1.74, 4.88, 15.47], [4.32, 5.98, 15.63], [4.96, 1.21, 16.26], [3.92, 3.19, 16.4], [1.25, 2.71, 16.67], [0.21, 4.68, 16.81], [0.85, 6.62, 17.44], [3.43, 1.02, 17.6], [2.8, 2.96, 18.24], [3.84, 4.93, 18.38], [1.33, 4.45, 18.64], [2.37, 6.43, 18.78], [1.74, 1.66, 19.41], [4.32, 2.76, 19.58], [4.96, 4.7, 20.21], [3.92, 6.67, 20.35], [1.25, 6.19, 20.61], [0.21, 1.47, 20.75], [0.85, 3.4, 21.39], [3.43, 4.5, 21.55], [2.79, 6.42, 22.21], [3.85, 1.7, 22.34], [1.33, 1.24, 22.59], [2.37, 3.22, 22.75], [1.66, 5.11, 23.3], [4.2, 6.28, 23.68], [4.97, 1.49, 24.18], [3.91, 3.4, 24.33], [1.28, 2.97, 24.62], [0.2, 4.94, 24.79], [1.01, 0.16, 25.17], [3.75, 1.38, 25.86], [2.76, 3.27, 26.22], [3.88, 5.14, 26.24], [1.38, 4.77, 26.55], [2.47, 6.65, 26.52], [1.55, 1.85, 27.2], [2.33, 6.35, 48.15], [0.5, 6.35, 48.43], [5.08, 1.32, 47.71], [3.1, 1.32, 47.62], [2.48, 1.32, 45.7], [0.51, 1.32, 45.74], [5.1, 6.35, 44.91], [3.11, 6.35, 44.9], [2.49, 6.34, 43.02], [0.51, 6.35, 43.01], [5.08, 1.32, 42.15], [3.09, 1.32, 42.16], [2.49, 1.32, 40.28], [0.51, 1.32, 40.26], [5.08, 6.34, 39.4], [3.09, 6.35, 39.42], [2.49, 6.34, 37.53], [0.51, 6.35, 37.52], [5.08, 1.32, 36.66], [3.09, 1.32, 36.67], [2.49, 1.32, 34.79], [0.51, 1.32, 34.78], [5.08, 6.34, 33.92], [3.09, 6.35, 33.93], [2.5, 6.38, 32.03], [0.52, 6.3, 32.05], [5.12, 4.61, 31.2], [3.13, 4.69, 31.18], [2.49, 1.51, 29.22], [0.48, 1.15, 29.43], [5.0, 6.18, 28.73], [3.07, 6.43, 28.52], [2.33, 3.0, 48.15], [0.5, 3.0, 48.43], [5.08, 4.67, 47.71], [3.1, 4.67, 47.62], [2.48, 4.67, 45.7], [0.51, 4.67, 45.74], [5.1, 2.99, 44.91], [3.11, 3.0, 44.9], [2.49, 2.99, 43.02], [0.51, 2.99, 43.01], [5.08, 4.67, 42.15], [3.09, 4.67, 42.16], [2.49, 4.67, 40.28], [0.51, 4.67, 40.26], [5.08, 2.99, 39.4], [3.09, 3.0, 39.42], [2.49, 2.99, 37.53], [0.51, 2.99, 37.52], [5.08, 4.67, 36.66], [3.09, 4.67, 36.67], [2.49, 4.67, 34.79], [0.51, 4.67, 34.78], [5.08, 2.99, 33.92], [3.09, 3.0, 33.93], [2.51, 3.02, 32.06], [0.53, 2.96, 32.06], [5.05, 1.29, 31.26], [3.07, 1.37, 31.14], [2.58, 4.64, 29.29], [0.61, 4.53, 29.31], [0.18, 2.8, 28.31], [3.43, 3.16, 28.3]], "relaxed_positions_A": [[4.76, 5.87, 7.57], [5.0, 0.94, 8.51], [3.95, 2.89, 8.48], [1.23, 2.55, 8.7], [0.09, 4.4, 8.89], [0.97, 6.37, 9.53], [3.5, 0.72, 9.74], [2.74, 2.69, 10.18], [3.85, 4.68, 10.38], [1.33, 4.21, 10.72], [2.38, 6.15, 10.93], [1.71, 1.39, 11.46], [4.29, 2.51, 11.66], [4.95, 4.4, 12.3], [3.93, 6.39, 12.45], [1.25, 5.92, 12.72], [0.21, 1.22, 12.83], [0.85, 3.14, 13.49], [3.43, 4.24, 13.65], [2.8, 6.17, 14.29], [3.84, 1.45, 14.43], [1.33, 0.97, 14.69], [2.37, 2.94, 14.83], [1.74, 4.88, 15.47], [4.32, 5.98, 15.63], [4.96, 1.21, 16.26], [3.92, 3.19, 16.4], [1.25, 2.71, 16.67], [0.21, 4.68, 16.81], [0.85, 6.62, 17.44], [3.43, 1.02, 17.6], [2.8, 2.96, 18.24], [3.84, 4.93, 18.38], [1.33, 4.45, 18.64], [2.37, 6.43, 18.78], [1.74, 1.66, 19.41], [4.32, 2.76, 19.58], [4.96, 4.7, 20.21], [3.92, 6.67, 20.35], [1.25, 6.19, 20.61], [0.21, 1.47, 20.75], [0.85, 3.4, 21.39], [3.43, 4.5, 21.55], [2.79, 6.43, 22.2], [3.85, 1.71, 22.34], [1.33, 1.24, 22.59], [2.37, 3.22, 22.73], [1.67, 5.12, 23.3], [4.2, 6.28, 23.67], [4.98, 1.49, 24.17], [3.91, 3.41, 24.33], [1.29, 2.98, 24.62], [0.21, 4.95, 24.78], [1.01, 0.17, 25.16], [3.75, 1.38, 25.85], [2.76, 3.28, 26.21], [3.88, 5.14, 26.25], [1.38, 4.78, 26.55], [2.48, 6.66, 26.51], [1.54, 1.85, 27.18], [2.31, 6.33, 48.14], [0.47, 6.33, 48.41], [5.05, 1.31, 47.7], [3.07, 1.31, 47.61], [2.45, 1.3, 45.68], [0.48, 1.3, 45.73], [5.07, 6.33, 44.89], [3.08, 6.33, 44.88], [2.46, 6.33, 43.01], [0.48, 6.33, 42.99], [5.05, 1.3, 42.13], [3.06, 1.3, 42.15], [2.46, 1.3, 40.26], [0.48, 1.3, 40.25], [5.05, 6.32, 39.39], [3.06, 6.33, 39.4], [2.46, 6.33, 37.52], [0.48, 6.33, 37.51], [5.05, 1.3, 36.65], [3.06, 1.3, 36.66], [2.46, 1.3, 34.78], [0.48, 1.3, 34.76], [5.05, 6.32, 33.9], [3.06, 6.33, 33.92], [2.47, 6.36, 32.01], [0.49, 6.28, 32.04], [5.09, 4.59, 31.18], [3.11, 4.67, 31.17], [2.47, 1.49, 29.21], [0.47, 1.1, 29.41], [5.0, 6.14, 28.66], [3.06, 6.42, 28.51], [2.31, 2.98, 48.14], [0.47, 2.98, 48.41], [5.05, 4.66, 47.7], [3.07, 4.66, 47.61], [2.45, 4.66, 45.68], [0.48, 4.65, 45.73], [5.07, 2.98, 44.89], [3.08, 2.98, 44.88], [2.46, 2.98, 43.01], [0.48, 2.98, 42.99], [5.05, 4.65, 42.13], [3.06, 4.65, 42.15], [2.46, 4.65, 40.26], [0.48, 4.65, 40.25], [5.05, 2.97, 39.39], [3.06, 2.98, 39.4], [2.46, 2.98, 37.52], [0.48, 2.98, 37.51], [5.05, 4.65, 36.65], [3.06, 4.65, 36.66], [2.46, 4.65, 34.78], [0.48, 4.65, 34.76], [5.05, 2.97, 33.9], [3.06, 2.98, 33.92], [2.48, 3.0, 32.04], [0.5, 2.94, 32.04], [5.02, 1.27, 31.23], [3.04, 1.35, 31.13], [2.57, 4.63, 29.27], [0.6, 4.5, 29.31], [0.16, 2.76, 28.29], [3.42, 3.14, 28.28]], "largest_force_eV_per_A": 0.016}, "notes_on_the_results": {"known_limit": "An outer plane is only partly filled on HfO₂(10-1) (which keeps O of a plane of O₂). Such a face's bare levels may be far from a real surface's, and so may the line-up where the crystals hardly bond. The comparison with measurements didn't count these among its partly filled polar planes."}, "run_times": ["structure search with the learned potential PET-MAD and D3 (124 atoms): 329 s on 16 vCPUs (AMD EPYC).", "r²SCAN+rVV10 potentials and edges of a bulk crystal in our DFT code, 2 runs (4 to 12 atoms): 4 to 13 s each on 16 vCPUs (AMD EPYC).", "HSE06 band edges of a bulk crystal in our DFT code, 2 runs (4 to 12 atoms): 9 to 13 s each on 16 vCPUs (AMD EPYC, Intel Xeon).", "r²SCAN+rVV10 relaxation of a slab in our DFT code, 3 runs (60 to 124 atoms): 39 to 980 s each on 16 vCPUs (AMD EPYC, Intel Xeon).", "r²SCAN+rVV10 single point of a slab in our DFT code, 3 runs (60 to 124 atoms): 37 to 256 s each on 16 vCPUs (Intel Xeon)."]}